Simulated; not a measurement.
{"formula": "FrHF3", "space_group": "P2_1/c", "property": "Bader charges", "method": {"name": "r²SCAN, with Bader's analysis of the density", "program": "our DFT code", "known_error": "In our tests on over 100 crystals, our DFT code's and VASP's mean charges of an element differed by 0.01 e in the median, and by about 0.3 e at most, in perchlorates, where our DFT code's match a calculation with all the electrons."}, "notes": ["Sites are numbered by element in the order of the structure's list, and are given only where an element's atoms differ by 0.05 e or more.", "A Bader charge is not an oxidation state: in a salt it's usually smaller, and in an alloy it also counts how the atoms share the space.", "Our own script averages the atoms' charges, and gives any maximum of the density on a bond between two like atoms of a non-metal or metalloid to those atoms.", "The values leave out spin–orbit coupling.", "The remaining notes are on the crystal's structure and ground state.", "Nearly all the compounds of Fr from which the hull is built are copies of like elements' compounds, so a missing competing phase is likelier than usual.", "The gap of a halide in r²SCAN is typically 25 to 35% too narrow, by our tests.", "With spin–orbit coupling a gap in r²SCAN is usually too narrow, so it needn't be nearer the real one than the gap without."], "values": {"mean_charges_e": {"Fr": 0.96, "H": 0.73, "F": -0.56}, "charges_of_unlike_sites_e": {"F1": -0.82, "F2": -0.75, "F3": -0.12}, "mean_basin_volumes_Å3": {"Fr": 41.6, "H": 0.9, "F": 17.1}}, "structure": {"cell": {"a": 5.462, "b": 7.426, "c": 10.682, "beta": 110.84}, "sites": [["Fr", "4e", 0.2226, 0.2267, 0.1438], ["H", "4e", 0.201, 0.7221, 0.1446], ["F", "4e", 0.1066, 0.6295, 0.1882], ["F", "4e", 0.3106, 0.6716, 0.5939], ["F", "4e", 0.4511, 0.5845, 0.0231]], "relaxed_in": "r²SCAN", "starting_structure": "a guess, made by putting other elements into another crystal's structure, with its cell estimated from like compounds, by learned potentials and a fit to DFT's volumes"}, "ground_state": {"method": "r²SCAN", "program": "our DFT code", "energy_above_hull_meV_per_atom": 15, "magnetic_order": "none"}, "notes_on_the_results": {"notes": ["The basins leave out 7% of the cell, where the density is under 0.001 electrons per bohr³."]}, "run_times": {"this_property": ["Our DFT code, r²SCAN single point with Bader charges (20 atoms, 96 k-points): 18 s on 16 vCPUs (Intel Xeon)."]}}